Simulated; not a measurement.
{"property": "how strain changes a point defect's energies", "host": "bixbyite Y2O3", "formula": "Y2O3", "defect": "an interstitial H paired with an interstitial H", "symbol": "H_i–H_i", "method": "Plane-wave PAW DFT, in a supercell of 160 sites with one k-point away from Γ, Gaussian smearing of 0.01 eV and no symmetry, at 0 K and without vibrations, dispersion or spin–orbit coupling. Each charge starts from its own lowest site, structure and spin, which a search of many sites, rebonded shapes and random moves had found in r²SCAN and HSE06, without strain and with an older build. HSE06 relaxed the atoms to 0.005 eV/Å without strain, and to 0.01 at each strain of the series. DD-r²SCAN and r²SCAN each moved the atoms again, without strain. Each method has its own lattice and elastic constants, and its cutoff's middle is 510 eV in HSE06, 570 eV in DD-r²SCAN and 570 eV in r²SCAN. DD-r²SCAN is a dielectric-dependent global hybrid on r²SCAN, whose 26.7% of exact exchange is the inverse of r²SCAN's optical permittivity. Each relaxed cell was searched for lower electronic states. A strained one starts from the unstrained structure and magnetic order, so another form may come lower under strain. Dipoles come from the stress less the perfect supercell's, averaged over the defect's own symmetry. Charged formation energies have Kumagai and Oba's correction, with r²SCAN's static permittivity and its slope in the strain. Their dipoles take the band edge's own slope, in place of the program's estimated offset.", "known_error": "Against measurements, and as a share of their mean size, HSE06 missed the volumes of 12 dopants in Si, Ge, GaAs and diamond by 20% on average, the pressure shifts of 16 levels in Si, Ge, GaAs and InP by 19%, and the traceless dipoles of 6 defects in Si and diamond by 26%, with every clear sign right. Most of those levels' shifts are largely the band's own. No other host was checked, and so no oxide or nitride.", "definitions": "Strain and stress are positive in tension. The conventional cell's a lies along x and its b in the plane of x and y, and tensors are listed as xx, yy, zz, yz, xz and xy. The elastic dipole is minus the formation energy's slope in the strain, with the atoms' chemical potentials fixed. The relaxation volume is that energy's slope in the pressure, where 1 Å³ is 6.24 meV/GPa. It's the crystal's change of volume at a fixed number of sites. An atom's listed neighbours are only its nearest, and may leave out bonds that are over about a tenth longer. A charged defect's values depend on where its electrons go, and have the Fermi level tied to the valence band's top unless they name the conduction band. Where a strain splits either edge, dipoles and slopes take its mean, while the series takes the highest valence state and the lowest conduction one. Under biaxial strain the crystal is a film on the named plane with a free face, and under uniaxial stress a bar along the named direction with free sides, both by linear elasticity. Slopes are for the printed orientation under each equivalent plane or direction. The series takes at each sign the one that lowers the energy most, as if the defect could turn. Each charge is oriented and turned by itself, so the difference of two charges' printed slopes needn't be a level's. The values hold only for the printed form and its copies under the host's symmetry. Any form on an unlike site or along an unlike bond wasn't strained, though it can lie close in energy and have slopes of the other sign.", "notes": ["At the charge +2: In the search this pair lay above its separated parts at every Fermi level, so it isn't bound, and would last only while they can't move.", "By the search it can also take the charge -2, at which it wasn't strained."], "host_crystal": {"space_group": "Ia-3", "a_b_c_Å": {"HSE06": [10.587, 10.587, 10.587], "DD-r²SCAN": [10.566, 10.566, 10.566], "r²SCAN": [10.609, 10.609, 10.609]}, "volume_per_atom_Å3": {"HSE06": 14.83, "DD-r²SCAN": 14.75, "r²SCAN": 14.93}, "bulk_modulus_GPa": {"HSE06": 149, "DD-r²SCAN": 156, "r²SCAN": 149}, "elastic_constants_in_HSE06_GPa": {"C11": 226, "C12": 110, "C44": 76}, "band_gap_eV": {"HSE06": 5.69, "DD-r²SCAN": 6.87, "r²SCAN": 4.67}, "gap_under_pressure_meV_per_GPa": {"HSE06": 28.9, "DD-r²SCAN": 29.2, "r²SCAN": 27.2}, "dipole_to_add_per_unit_charge_for_the_conduction_band_in_HSE06_eV": [4.3, 4.3, 4.3, 0.0, 0.0, 0.0]}, "states": [{"charge": 2, "net_spin_μB": 0, "structure_in_HSE06": {"point_group_within_0.1_Å": "1", "in_words": "One H lies between the sites, with 1 O at 0.98 Å. A second has the same distances. The host's other largest moves are O by 0.31 Å.", "nearest_atoms_Å": ["H 1.28 0.56 0.73", "H -1.28 -0.56 -0.73", "O -1.90 -0.92 -0.05", "O 0.61 1.18 0.38"]}, "Bader_charges_and_volumes_in_HSE06": "H +0.58 e and 1.8 Å³; H +0.58 e and 1.9 Å³; the perfect host's O -1.49 e and 16.2 Å³; the perfect host's Y +2.23 e and 12.8 Å³", "elastic_dipole_eV": {"HSE06": [3.4, 6.6, 6.7, 1.6, -0.1, 0.2], "DD-r²SCAN": [3.4, 6.5, 6.4, 1.8, -0.3, 0.2], "r²SCAN": [3.4, 6.5, 6.5, 1.7, -0.2, 0.2]}, "relaxation_volume_Å3": {"HSE06": 6.0, "DD-r²SCAN": 5.6, "r²SCAN": 5.9}, "relaxation_volume_with_the_Fermi_level_at_the_conduction_band_Å3": {"HSE06": 15.3, "DD-r²SCAN": 14.9, "r²SCAN": 14.6}, "slopes_of_the_formation_energy": {"meV_per_%_of_biaxial_strain": {"(0 0 1), (0 1 0)": {"HSE06": -36, "DD-r²SCAN": -34, "r²SCAN": -34}, "(1 0 0)": {"HSE06": -99, "DD-r²SCAN": -96, "r²SCAN": -96}}, "meV_per_%_of_strain_under_uniaxial_stress": {"[1 1 0], [1 0 -1]": {"HSE06": -17, "DD-r²SCAN": -17, "r²SCAN": -16}, "[1 -1 0]": {"HSE06": -11, "DD-r²SCAN": -12, "r²SCAN": -11}, "[1 0 1]": {"HSE06": -13, "DD-r²SCAN": -10, "r²SCAN": -11}, "[0 1 -1]": {"HSE06": -21, "DD-r²SCAN": -18, "r²SCAN": -18}, "[0 1 1]": {"HSE06": -59, "DD-r²SCAN": -60, "r²SCAN": -59}}}}, {"charge": 0, "net_spin_μB": 0, "structure_in_HSE06": {"point_group_within_0.1_Å": "1", "in_words": "One H lies between the sites, with 4 Y at 2.19 to 2.34 Å and 6 O at 2.52 to 2.60 Å. One H lies between the sites, with 1 O at 0.98 Å.", "nearest_atoms_Å": ["H 1.76 -1.15 -0.73", "H -1.76 1.16 0.73", "O 1.20 -1.56 -1.42", "Y -0.72 -0.12 -0.71", "Y -0.27 2.27 2.09", "Y -3.12 2.64 -0.39", "Y -3.10 -0.21 2.09", "O -1.80 3.63 1.19", "O -2.24 1.11 -1.76", "O 0.74 0.68 0.77", "O -4.33 1.08 0.67", "O -1.80 1.21 3.32", "O -1.69 -1.44 0.80"]}, "Bader_charges_and_volumes_in_HSE06": "H -0.67 e and 8.2 Å³; H +0.58 e and 1.9 Å³", "elastic_dipole_eV": {"HSE06": [4.1, 6.8, 4.1, -0.2, -0.4, -1.6], "DD-r²SCAN": [4.2, 6.7, 4.1, -0.3, -0.4, -1.7], "r²SCAN": [4.1, 6.6, 4.0, -0.2, -0.4, -1.7]}, "relaxation_volume_Å3": {"HSE06": 5.4, "DD-r²SCAN": 5.2, "r²SCAN": 5.3}, "slopes_of_the_formation_energy": {"meV_per_%_of_biaxial_strain": {"(0 0 1), (1 0 0)": {"HSE06": -69, "DD-r²SCAN": -67, "r²SCAN": -65}, "(0 1 0)": {"HSE06": -16, "DD-r²SCAN": -17, "r²SCAN": -15}}, "meV_per_%_of_strain_under_uniaxial_stress": {"[1 1 0]": {"HSE06": -9, "DD-r²SCAN": -7, "r²SCAN": -7}, "[1 -1 0]": {"HSE06": -46, "DD-r²SCAN": -48, "r²SCAN": -46}, "[1 0 -1]": {"HSE06": -11, "DD-r²SCAN": -11, "r²SCAN": -11}, "[1 0 1]": {"HSE06": -1, "DD-r²SCAN": -2, "r²SCAN": -1}, "[0 1 -1]": {"HSE06": -29, "DD-r²SCAN": -30, "r²SCAN": -29}, "[0 1 1]": {"HSE06": -26, "DD-r²SCAN": -24, "r²SCAN": -23}}}}], "levels": [{"transition": "(+2/0)", "above_the_valence_band_eV": {"HSE06": 3.16, "DD-r²SCAN": 3.82, "r²SCAN": 2.33}, "growth_of_its_distance_from_the_valence_band_meV_per_GPa": {"HSE06": -2, "DD-r²SCAN": -1, "r²SCAN": -2}, "growth_of_its_distance_from_the_conduction_band_meV_per_GPa": {"HSE06": 31, "DD-r²SCAN": 30, "r²SCAN": 29}}], "agreement_of_the_methods": "Each of the defect's volumes and slopes has 3 methods. Of the 18 that aren't close to zero, they agree on every sign, and their range is a median 5% of the largest size.", "series_in_HSE06": {"hydrostatic_pressure": {"volume_change_%": [-1.5, 0.0, 1.5], "pressure_GPa": [2.31, 0.0, -2.16], "band_gap_eV": [5.75, 5.685, 5.621], "charge_+2": {"change_in_formation_energy_meV": [82, 0, -85], "the_same_at_the_conduction_band_meV": [211, 0, -213], "mean_distance_from_H_to_its_1_nearest_O_Å": [0.984, 0.982, 0.982]}, "charge_0": {"change_in_formation_energy_meV": [75, 0, -74], "mean_distance_from_H_to_its_4_nearest_Y_Å": [2.275, 2.287, 2.298], "mean_distance_from_H_to_its_1_nearest_O_Å": [0.978, 0.977, 0.977]}, "(+2/0)_above_the_valence_band_eV": [3.164]}, "biaxial_strain_on_(0 0 1)_unless_another_is_named": {"strain_%": [-2.0, -1.0, 0.0, 1.0, 2.0], "stress_GPa": [-4.82, -2.34, 0.0, 2.22, 4.31], "volume_change_per_unit_strain": 1.02, "band_gap_eV": [5.732, 5.714, 5.685, 5.617, 5.537], "rise_of_the_valence_top_beyond_its_mean_slope_meV": [33, 13, 0, 23, 56], "charge_+2": {"plane": ["(0 0 1)", "(0 0 1)", null, "(1 0 0)", "(1 0 0)"], "change_in_formation_energy_meV": [122, 58, 0, -56, -92], "the_same_at_the_conduction_band_meV": [216, 116, 0, -192, -389], "mean_distance_from_H_to_its_1_nearest_O_Å": [0.986, 0.984, 0.982, 0.983, 0.984]}, "charge_0": {"plane": ["(0 1 0)", "(0 1 0)", null, "(0 0 1)", "(0 0 1)"], "change_in_formation_energy_meV": [40, 18, 0, -63, -115], "mean_distance_from_H_to_its_4_nearest_Y_Å": [2.271, 2.279, 2.287, 2.295, 2.302], "mean_distance_from_H_to_its_1_nearest_O_Å": [0.984, 0.981, 0.977, 0.978, 0.977]}}, "uniaxial_stress_along_[1 1 0]_unless_another_is_named": {"strain_%": [-1.0, 0.0, 1.0], "stress_GPa": [-1.86, 0.0, 1.8], "volume_change_per_unit_strain": 0.41, "band_gap_eV": [5.696, 5.685, 5.658], "rise_of_the_valence_top_beyond_its_mean_slope_meV": [5, 0, 8], "charge_+2": {"direction": ["[1 -1 0]", null, "[0 1 1]"], "change_in_formation_energy_meV": [20, 0, -44], "the_same_at_the_conduction_band_meV": [41, 0, -98], "mean_distance_from_H_to_its_1_nearest_O_Å": [0.984, 0.982, 0.982]}, "charge_0": {"direction": ["[1 0 1]", null, "[1 -1 0]"], "change_in_formation_energy_meV": [2, 0, -46], "mean_distance_from_H_to_its_4_nearest_Y_Å": [2.283, 2.287, 2.29], "mean_distance_from_H_to_its_1_nearest_O_Å": [0.979, 0.977, 0.977]}}}, "run_times": ["HSE06 relaxation and search for lower states of the perfect supercell, in the DFT code (160 atoms): 39 s on one H200.", "HSE06 relaxation and search for lower states, in the DFT code (162 atoms): 39 s on one H200.", "HSE06 relaxations and searches for lower states under strain of the perfect supercell, in the DFT code, 6 runs (160 atoms): 62 to 134 s each on one H200.", "HSE06 relaxations and searches for lower states under strain, in the DFT code, 2 runs (162 atoms): 263 to 267 s each on one H200.", "HSE06 relaxation and search for lower states, in the DFT code (162 atoms): 45 s on one H100.", "HSE06 relaxations and searches for lower states under strain of the perfect supercell, in the DFT code (160 atoms): 123 s on one H100.", "DD-r²SCAN relaxation and search for lower states of the perfect supercell, in the DFT code (160 atoms): 51 s on one H200.", "DD-r²SCAN relaxation and search for lower states, in the DFT code, 2 runs (162 atoms): 53 to 100 s each on one H200.", "r²SCAN relaxation and search for lower states of the perfect supercell, in the DFT code (160 atoms): 117 s on 16 vCPUs (AMD EPYC).", "r²SCAN relaxation and search for lower states, in the DFT code, 2 runs (162 atoms): 138 to 218 s each on 16 vCPUs (AMD EPYC)."]}